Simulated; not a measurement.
{"formula": "AuSbSe", "space_group": "C2/c", "property": "Bader charges", "method": {"name": "r²SCAN+rVV10, with Bader's analysis of the density", "program": "our DFT code", "known_error": "In our tests on over 100 crystals, our DFT code's and VASP's mean charges of an element differed by 0.01 e in the median, and by about 0.3 e at most, in perchlorates, where our DFT code's match a calculation with all the electrons."}, "notes": ["A Bader charge is not an oxidation state: in a salt it's usually smaller, and in an alloy it also counts how the atoms share the space.", "Our own script averages the atoms' charges, and gives any maximum of the density on a bond between two like atoms of a non-metal or metalloid to those atoms.", "The values leave out spin–orbit coupling.", "The remaining notes are on the crystal's structure and ground state.", "Without spin–orbit coupling, a narrow gap in r²SCAN+rVV10 of a compound of Sb, Te, Hg or Tl can be too wide as well as too narrow."], "caution": "The crystal's structure or ground state is in some doubt; see the notes after the results.", "values": {"mean_charges_e": {"Au": -0.27, "Sb": 0.69, "Se": -0.42}, "mean_basin_volumes_Å3": {"Au": 23.6, "Sb": 24.5, "Se": 25.4}}, "structure": {"cell": {"a": 11.485, "b": 4.456, "c": 11.889, "beta": 104.67}, "sites": [["Au", "8f", 0.1322, 0.2176, 0.1316], ["Sb", "8f", 0.0358, 0.2174, 0.9016], ["Se", "8f", 0.2008, 0.1337, 0.3546]], "relaxed_in": "r²SCAN+rVV10", "starting_structure": "a guess, made by putting other elements into another crystal's structure, and relaxing or resizing it with learned potentials"}, "ground_state": {"method": "r²SCAN+rVV10", "program": "our DFT code", "energy_above_hull_meV_per_atom": 1, "magnetic_order": "none"}, "notes_on_the_results": {"notes": ["The remaining notes are on the crystal's structure and ground state.", "Learned potentials relaxed some other structures of this formula and put them higher, and DFT didn't calculate them, so one may still be lower."]}, "run_times": {"this_property": ["Our DFT code, r²SCAN+rVV10 single point with Bader charges (12 atoms, 150 k-points): 15 s on 16 vCPUs (AMD EPYC)."]}}